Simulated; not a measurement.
{"material": "amorphous Si₁₆Ga₁₃Te₅₆.₁Se₁₄.₉", "family": "chalcogenide glasses", "design": {"Ge": 0, "As": 0, "Sb": 0, "Si": 16, "Ga": 13, "chalcogens": {"Te": 79, "Se": 21}}, "nominal_atomic_percent": {"Si": 16, "Ga": 13, "Te": 56.09, "Se": 14.91}, "method": "One small cell of this glass, which a learned potential quenched from the melt. r²SCAN-D3 in the DFT code relaxed the atoms without spin, in a cell whose volume the potential had set, and HSE06 was run on the result. A gap lies between a cell's highest filled and lowest empty levels at Γ. The gap without tail states leaves about four orbitals per hundred atoms out of each band. The formation energy is from the elements' crystals, with no correction. The quench is many orders of magnitude faster than any real melt's, and the glass has no hydrogen or pores, so a deposited film may be denser or lighter. This composition may crystallise or unmix when it is really melted. In tests r²SCAN-D3 lowered the potential's resting cells by 20 to 75 meV/atom, so the potential's structures are approximate.", "check_against_measurements": "None of these values has been checked against measurements.", "atoms_in_the_cell": {"Ga": 10, "Se": 12, "Si": 12, "Te": 44}, "shows_crystalline_order": false, "formation_energy_ev_per_atom": -0.144, "r2scan_gap_ev": 0.289, "r2scan_gap_without_tail_states_ev": 1.247, "hse06_gap_ev": 0.497, "hse06_gap_without_tail_states_ev": 1.669, "relaxation": {"converged": true, "steps": 28, "energy_change_ev": -3.031, "largest_force_left_ev_per_angstrom": 0.031}, "structure_from_the_learned_potential": {"cubic_cell_side_angstrom": 13.975, "positions_angstrom": {"Ga": [[6.853, 2.607, 13.15], [12.11, 13.922, 10.507], [7.374, 8.657, 7.498], [10.738, 2.45, 2.476], [7.792, 8.993, 3.935], [13.338, 8.847, 7.815], [6.848, 5.685, 5.088], [8.974, 9.334, 0.491], [10.539, 2.594, 12.9], [2.536, 1.361, 4.68]], "Se": [[8.781, 5.172, 3.791], [11.02, 4.068, 0.761], [13.322, 0.395, 8.443], [2.609, 9.503, 4.908], [2.655, 12.511, 12.637], [7.293, 4.677, 0.366], [13.534, 11.035, 6.831], [5.987, 12.935, 11.653], [6.12, 7.984, 5.478], [12.104, 0.482, 2.034], [11.058, 8.052, 0.843], [2.721, 3.209, 6.28]], "Si": [[9.598, 9.31, 6.864], [9.505, 3.771, 11.013], [12.509, 9.79, 0.847], [1.772, 7.381, 5.09], [7.424, 3.907, 2.485], [4.868, 3.081, 5.551], [1.721, 10.139, 2.915], [6.723, 9.243, 10.768], [0.223, 12.29, 8.61], [4.03, 0.163, 11.794], [13.497, 1.466, 3.49], [4.713, 11.559, 13.003]], "Te": [[13.414, 7.009, 5.954], [0.526, 13.782, 5.094], [8.814, 10.045, 11.901], [5.057, 0.673, 4.929], [11.425, 11.838, 13.768], [9.491, 13.842, 10.289], [6.964, 7.058, 9.502], [12.856, 1.589, 12.335], [1.61, 2.372, 2.436], [9.388, 11.644, 1.719], [9.468, 1.254, 7.929], [5.042, 4.497, 3.366], [3.178, 6.342, 6.925], [13.201, 10.44, 3.204], [6.537, 4.096, 7.108], [10.195, 8.258, 4.689], [2.837, 12.347, 2.418], [8.735, 0.781, 13.611], [5.39, 11.706, 1.479], [7.003, 8.161, 1.624], [3.168, 0.911, 9.533], [0.657, 4.242, 9.195], [3.002, 4.072, 10.55], [4.727, 9.122, 12.307], [10.707, 3.558, 8.779], [8.233, 1.518, 2.716], [1.04, 8.378, 9.78], [2.414, 8.339, 1.229], [7.59, 11.603, 4.485], [6.404, 10.732, 8.739], [9.63, 11.791, 6.343], [0.06, 5.209, 13.427], [13.175, 11.543, 10.803], [2.599, 5.925, 12.627], [7.053, 3.337, 10.651], [12.747, 5.61, 10.988], [9.913, 6.129, 11.728], [10.948, 8.612, 8.85], [4.324, 1.937, 13.567], [1.62, 6.145, 2.904], [12.076, 3.182, 4.617], [0.496, 9.413, 13.306], [3.218, 8.841, 8.23], [2.781, 12.236, 8.603]]}}, "structure_relaxed_by_dft": {"cubic_cell_side_angstrom": 13.975, "positions_angstrom": {"Ga": [[6.529, 2.676, 12.795], [12.06, 13.954, 10.471], [7.678, 8.72, 7.401], [10.614, 2.864, 2.21], [8.162, 8.842, 3.812], [13.578, 8.832, 8.132], [6.826, 5.71, 4.798], [9.25, 9.438, 0.29], [10.211, 3.031, 12.601], [2.334, 1.53, 4.54]], "Se": [[8.594, 5.454, 3.17], [10.525, 4.498, 0.49], [13.353, 0.516, 8.518], [2.645, 9.68, 5.26], [2.674, 12.206, 12.562], [6.795, 4.793, 13.873], [13.684, 11.042, 7.128], [6.123, 12.597, 12.002], [6.38, 8.063, 5.354], [11.937, 0.924, 1.68], [11.232, 8.029, 0.508], [2.854, 3.249, 6.214]], "Si": [[9.957, 9.055, 6.748], [9.022, 3.908, 10.645], [12.832, 9.576, 0.911], [1.913, 7.488, 5.442], [7.158, 4.139, 2.015], [4.901, 2.934, 5.289], [1.69, 10.252, 3.273], [6.87, 9.432, 10.682], [0.308, 12.44, 8.813], [4.163, 13.78, 11.872], [13.307, 1.757, 3.308], [4.666, 11.231, 13.152]], "Te": [[13.596, 7.034, 6.259], [0.25, 13.957, 4.843], [8.985, 10.238, 11.769], [4.79, 0.584, 4.471], [12.245, 11.889, 0.048], [9.452, 13.837, 10.227], [6.987, 7.107, 9.526], [12.662, 1.91, 12.269], [1.462, 2.621, 2.292], [9.79, 11.788, 1.413], [9.389, 1.176, 7.827], [4.911, 4.525, 3.196], [3.533, 6.41, 7.088], [13.22, 9.794, 3.392], [6.905, 3.782, 6.537], [10.403, 7.81, 4.628], [2.447, 12.483, 2.443], [8.578, 1.038, 13.425], [4.914, 11.269, 1.719], [7.129, 8.571, 1.45], [3.555, 0.813, 9.644], [13.696, 3.791, 10.398], [2.378, 3.116, 11.939], [4.923, 8.906, 12.231], [10.281, 3.704, 8.461], [8.115, 1.743, 2.199], [1.241, 8.181, 10.032], [2.807, 8.467, 1.728], [8.385, 11.539, 4.2], [6.619, 10.824, 8.603], [10.195, 11.569, 6.237], [13.678, 5.048, 0.283], [13.115, 11.599, 10.962], [2.324, 5.436, 13.373], [6.657, 3.098, 10.284], [12.669, 5.934, 11.836], [9.153, 6.388, 11.145], [11.089, 8.546, 8.877], [4.311, 1.587, 13.686], [1.76, 6.321, 3.195], [11.776, 3.448, 4.424], [0.999, 9.03, 13.621], [3.543, 8.717, 8.605], [2.817, 12.397, 8.511]]}}, "run_times": ["a learned potential's quench at 0.5 K/ps in LAMMPS, 4 melts to a run, 4 runs (399 to 401 atoms): 6,727 to 6,851 s each on 4 vCPUs (AMD EPYC).", "a learned potential's quench of 6 small cells in LAMMPS (80 atoms): 259 s on 4 vCPUs (AMD EPYC).", "r²SCAN-D3 relaxation, 6 runs (78 to 83 atoms): 226 to 518 s each on 16 vCPUs (AMD EPYC).", "r²SCAN-D3 single point, 6 runs (78 to 83 atoms): 16 to 31 s each on 16 vCPUs (AMD EPYC, Intel Xeon).", "HSE06 single point, 6 runs (78 to 83 atoms): 39 to 78 s each on 16 vCPUs (AMD EPYC, Intel Xeon)."]}